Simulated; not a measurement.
{"material": "Imma NiFe₂O₄(100) [spinel (110)] on I4mm Pb₂ZrTiO₆(100) [perovskite (110)]", "family": "junctions of semiconductors and insulators", "design": {"substrate": "Pb2ZrTiO6", "film": "NiFe2O4", "fit": 1}, "method": "One abrupt interface between two stoichiometric slabs in vacuum, at 0 K, with the film strained to the substrate. Indices are on the axes of each space group's standard setting. Each crystal was relaxed beforehand in r²SCAN+rVV10 in VASP. The learned potential PET-MAD ranked its faces and endings, and with D3 chose the arrangement, and but for magnetic metals and some other magnets set the film's thinning and inner displacements and each slab's far face, which DFT holds as they are. r²SCAN+rVV10 in our DFT code (PAW, 480 eV, dipole correction) relaxed up to 6 Å on each side of the interface, and the same atoms of each slab alone, for up to three pairs of endings. The values are those of the pair with the highest work of separation less the cost of its two cuts, which is the potential's less what the bare slabs gain in DFT. That pair's bare substrate is then looked up in a table, made once beforehand, of the slabs that this library's calculations relaxed for the same cut of that face. The lowest in the same cell and on the same k-mesh is taken, unless one on another mesh, or in a smaller cell that tiles this one, is clearly lower. Any with more paired anions is passed over. The table's slab is run as it stands, in this cell and on this k-mesh, and here it's 0.21 J/m² lower than the search's own. So the work of separation, the substrate's bare levels and the dipole are that slab's. The bare film is the search's own, and may not be its lowest. The field that carries the joined cell's band edges to the interface is still fitted with the search's own slab. Band edges are those of the unstrained bulk crystals in HSE06, plus any spin–orbit shift, lined up by the atoms' potentials in each slab's middle, and followed to the interface along any field there. The spin–orbit shifts of Pb₂ZrTiO₆ are HSE06's own, on that build. They're how far the whole zone's edges move, against the mean potential, when the coupling is turned on.", "check_against_measurements": {"summary": "The valence offsets were compared with published measurements on 103 pairs, whatever face was measured, and the conduction offsets on 40, many of them derived from measured gaps. They were 0.91 and 0.93 eV off (root mean square). Half of the valence offsets were within 0.38 eV, but 19 missed by over 1 eV, and the worst by 3.9 eV. Sorted afterwards, those with a face that is said to be made neutral by a partly filled plane, or with a warning of a field, did no better than predicting no change, and those with a gap of over 6 eV were about 1.2 eV off. The work and the dipole are unchecked. About a fifth of the library was added after this comparison: most of its magnets, ordered alloys and semimetals, every crystal of over 24 atoms, and those with Pr, Nd or a noble gas.", "properties": {"valence offset": {"bar": "missed, with a mean error in a change of 0.92 eV, against a bar of 0.35 and 1.76 for predicting no change", "least_change_taken_as_resolved": "0.95 eV"}, "conduction offset": {"bar": "missed, with a mean error in a change of 0.70 eV, against a bar of 0.35 and 1.42 for predicting no change", "least_change_taken_as_resolved": "0.95 eV"}}}, "known_limit": "Our DFT code often warns that a k-mesh, which is shifted off Γ, lacks the crystal's symmetry. For 107 bulk crystals with that warning, the HSE06 gaps were within 0.1 eV of VASP's. Its effect on the slabs is untested.", "warnings": ["HSE06 can miss a magnet's gap by over 1 eV. It makes those of iron(III)'s and chromium(III)'s oxides too wide, and those of manganese(II)'s compounds too narrow.", "Pb₂ZrTiO₆ is a small ordered cell, which stands for a crystal whose mixed atoms are usually disordered. Its gap and band edges may differ from a random one's by a few tenths of an eV.", "NiFe₂O₄ is an ordered cell, which stands for a crystal whose mixed atoms are usually disordered.", "Nothing tests how far the two crystals would react in time, or whether this interface could be grown. Other faces, endings or oxygen contents can give very different values."], "caution": "Some of these results are doubtful; see the notes after them.", "substrate": {"formula": "Pb2ZrTiO6", "space_group": "I4mm", "lattice_lengths_A": [5.683, 5.683, 8.287], "face": "(100)", "cells_in_the_ending": 1, "outer_planes_before_relaxing": "O₂, Pb₂ZrTiO₂ at 1.5 Å, O₄ at 2.9 Å (the cut goes through a plane of O₄, and leaves it partly filled, with O₂)", "on_the_relaxed_bare_face": "each element's outermost atom lies at a depth of 0.0 Å for Pb, 0.5 Å for O, 1.9 Å for Zr and 2.3 Å for Ti", "hse06_gap_eV": 3.11, "r2scan_rvv10_gap_without_spin_orbit_coupling_eV": 2.58, "spin_orbit_coupling_included": true, "bare_ionisation_energy_eV": 5.48, "bare_electron_affinity_eV": 2.36}, "film": {"formula": "NiFe2O4", "space_group": "Imma", "lattice_lengths_A": [5.864, 5.865, 8.24], "face": "(100)", "cells_in_the_ending": 1, "outer_planes_before_relaxing": "FeO₂, Ni₂Fe₂O₄ at 1.5 Å, Fe₂O₄ at 3.0 Å (the cut goes through a plane of Fe₂O₄, and leaves it partly filled, with FeO₂)", "on_the_relaxed_bare_face": "each element's outermost atom lies at a depth of 0.0 Å for O, 0.1 Å for Fe and 1.5 Å for Ni", "note": "The lattice lengths are the unstrained crystal's, and the bare levels the strained film's.", "hse06_gap_eV": 2.51, "r2scan_rvv10_gap_without_spin_orbit_coupling_eV": 0.65, "spin_orbit_coupling_included": false, "bare_ionisation_energy_eV": 6.81, "bare_electron_affinity_eV": 4.3}, "fit": "1 cell of NiFe₂O₄(100) on 1 of Pb₂ZrTiO₆(100), with [010] along [010], in 47.1 Å² and 182 atoms; the film is strained by +0.6% and −3.1% in the plane and +1.1% along its normal", "values": {"valence_offset_eV": 0.53, "conduction_offset_eV": -0.07, "work_of_separation_J_per_m2": 2.52, "shortest_distance_across_A": 1.87, "interface_dipole_eV": 1.87, "alignment": "between types I and II, as the two conduction edges are nearly level"}, "standard_errors": {}, "definitions": {"valence_offset_eV": "The film's valence edge less the substrate's.", "conduction_offset_eV": "The film's conduction edge less the substrate's.", "work_of_separation_J_per_m2": "The energy to part the interface into two relaxed slabs, with the film still strained.", "shortest_distance_across_A": "The shortest distance between an atom of the substrate and one of the film.", "interface_dipole_eV": "How far joining raises the film's levels against the substrate's, from where a common vacuum level puts them."}, "search": ["the learned potential PET-MAD, with D3's dispersion, relaxed 32 placings, and has a work of separation of 2.90 J/m² for this one, against its own bare slabs", "Pb₂ZrTiO₆ ends, before relaxing and in one cell of its face, in O₂, Pb₂ZrTiO₂ at 1.5 Å, O₄ at 2.9 Å (the cut goes through a plane of O₄, and leaves it partly filled, with O₂)", "NiFe₂O₄ ends, before relaxing and in one cell of its face, in FeO₂, Ni₂Fe₂O₄ at 1.5 Å, Fe₂O₄ at 3.0 Å (the cut goes through a plane of Fe₂O₄, and leaves it partly filled, with FeO₂)", "Pb₂ZrTiO₆'s indices are on its ordered cell's axes, and its (100) is the (110) face of its parent perovskite", "NiFe₂O₄'s indices are on its ordered cell's axes, and its (100) is the (110) face of its parent spinel", "the potential has no spin, and was given Mg in place of Ni and Ga in place of Fe"], "other_endings": [], "bonding": "shortest distance across 1.87 Å (Fe–O, the film's atom first); contacts within 1.17 times their covalent radii and 0.7 Å of both atoms' shortest: Fe–O 4.2 per nm² at 1.87–1.96 Å, O–Ti 2.1 per nm² at 2.01 Å, O–Zr 2.1 per nm² at 2.03 Å, Ni–O 4.2 per nm² at 2.09–2.17 Å, O–Pb 2.1 per nm² at 2.36 Å", "magnetism": ["bulk NiFe₂O₄ is ferrimagnetic, with 1.5 µB on Ni, 4.0 µB on Fe and 3.8 µB on Fe (opposed) and 2.0 µB for each formula unit, which came lowest from 7 collinear starts in VASP's r²SCAN before it was relaxed, by 57 meV for each magnetic atom; longer and non-collinear orders weren't tried, and the real crystal's may differ", "in our DFT code's spheres, which differ from VASP's, its magnetic atoms nearest the interface have 3.6 µB on Fe, against 3.4 µB on Fe at the bare face; inside the slab they have 3.5 to 3.7 µB on Fe and 1.5 to 1.6 µB on Ni", "with spins started as in the bulk, the joined cell has 32.0 µB, and its parts 32.0"], "moments_of_the_structures_atoms_bohr_magnetons": [-0.0, -0.0, 0.0, 0.0, -0.0, 0.0, -0.0, -0.0, 0.0, -0.0, -0.0, -0.0, 0.0, 0.0, -0.0, -0.0, 0.0, -0.0, 0.0, -0.0, -0.0, -0.0, 0.0, 0.0, -0.0, -0.0, 0.0, 0.0, -0.0, -0.0, 0.0, 0.0, 0.0, 0.0, -0.0, 0.0, 0.0, 0.0, 0.0, 0.0, -0.0, 0.0, 0.0, 0.0, 0.0, -0.0, 0.0, 0.0, -0.0, 0.0, 0.0, 0.0, 0.0, 0.0, -0.0, 0.0, 0.0, 0.0, 0.0, 0.01, 0.0, -0.0, 0.01, 0.0, 0.01, -0.02, 0.0, 0.14, -0.16, 0.09, 0.06, 3.34, 0.25, 1.53, 1.53, -3.23, -3.48, 0.04, 0.06, 0.04, 0.06, 0.04, 0.12, 3.66, 3.71, -0.01, 0.1, 1.53, 1.53, -3.51, -3.5, 0.11, 0.05, 0.11, 0.05, 0.05, 0.05, 3.73, 3.73, 0.06, 0.04, 1.54, 1.54, -3.5, -3.5, 0.09, 0.1, 0.09, 0.1, 0.05, 0.05, 3.74, 3.74, 0.05, 0.05, 1.54, 1.54, -3.5, -3.5, 0.1, 0.1, 0.1, 0.1, 0.05, 0.05, 3.74, 3.74, 0.05, 0.05, 1.54, 1.54, -3.5, -3.5, 0.1, 0.1, 0.1, 0.1, 0.05, 0.05, 3.74, 3.74, 0.05, 0.05, 1.54, 1.55, -3.5, -3.5, 0.09, 0.1, 0.1, 0.1, 0.05, 0.07, 3.74, 3.74, 0.05, 0.05, 1.54, 1.53, -3.52, -3.51, 0.11, 0.07, 0.11, 0.06, 0.05, 0.02, 3.76, 3.71, 0.08, 0.05, 1.58, 1.56, -3.5, -3.45, -0.01, 0.1, -0.0, 0.15, 0.19, 3.62, 0.03], "structure": {"cell_A": [[5.683, 0.0, 0.0], [0.0, 8.287, 0.0], [0.0, 0.0, 57.6]], "symbols": "O O Pb Pb Zr Ti O O O O O O Pb Pb Zr Ti O O O O O O Pb Pb Zr Ti O O O O O O Pb Pb Zr Ti O O O O O O Pb Pb Zr Ti O O O O O O Pb Pb Zr Ti O O O O O O Pb Pb Zr Ti O O O O O Fe O Ni Ni Fe Fe O O O O O O Fe Fe O O Ni Ni Fe Fe O O O O O O Fe Fe O O Ni Ni Fe Fe O O O O O O Fe Fe O O Ni Ni Fe Fe O O O O O O Fe Fe O O Ni Ni Fe Fe O O O O O O Fe Fe O O Ni Ni Fe Fe O O O O O O Fe Fe O O Ni Ni Fe Fe O O O O O O Fe Fe O O Ni Ni Fe Fe O O O O O Fe O", "substrate_atoms": 70, "positions_from_the_learned_potential_A": [[1.81, 6.65, 7.13], [4.35, 2.4, 7.09], [2.78, 0.2, 8.09], [3.12, 4.22, 7.81], [0.25, 6.49, 8.27], [5.59, 2.33, 8.36], [5.48, 4.53, 8.22], [0.29, 0.46, 8.32], [4.58, 2.46, 9.85], [1.73, 2.71, 9.21], [1.28, 6.54, 9.9], [4.04, 6.8, 9.47], [5.59, 4.3, 11.16], [0.16, 0.11, 11.1], [2.81, 2.4, 10.96], [2.92, 6.5, 10.96], [2.65, 0.43, 10.93], [3.03, 4.66, 11.03], [1.46, 6.78, 12.41], [4.22, 6.78, 12.41], [4.3, 2.64, 12.49], [1.38, 2.64, 12.49], [2.84, 0.07, 13.87], [2.84, 4.21, 13.87], [5.68, 6.49, 13.87], [5.68, 2.36, 13.87], [0.0, 4.54, 13.87], [5.68, 0.53, 13.87], [4.3, 2.64, 15.25], [1.38, 2.64, 15.25], [1.46, 6.78, 15.33], [4.22, 6.78, 15.33], [5.68, 4.21, 16.71], [5.68, 0.07, 16.71], [2.84, 2.35, 16.71], [2.84, 6.51, 16.71], [2.84, 0.39, 16.71], [2.84, 4.67, 16.71], [1.46, 6.78, 18.09], [4.22, 6.78, 18.09], [4.3, 2.64, 18.17], [1.38, 2.64, 18.17], [2.84, 0.07, 19.55], [2.84, 4.21, 19.55], [5.68, 6.49, 19.55], [5.68, 2.36, 19.55], [0.0, 4.54, 19.55], [5.68, 0.53, 19.55], [4.3, 2.64, 20.93], [1.38, 2.64, 20.93], [1.47, 6.74, 21.01], [4.2, 6.77, 20.98], [0.0, 4.23, 22.22], [0.21, 0.08, 22.38], [2.84, 2.38, 22.44], [2.87, 6.45, 22.41], [2.72, 0.41, 22.39], [2.93, 4.65, 22.34], [1.46, 6.66, 23.74], [4.27, 6.84, 23.74], [4.31, 2.42, 23.85], [1.34, 2.61, 23.85], [3.26, 0.18, 25.11], [3.09, 4.28, 25.98], [0.02, 6.42, 25.21], [5.68, 2.55, 25.13], [5.56, 4.43, 25.23], [0.06, 0.49, 25.28], [4.14, 2.32, 26.56], [4.11, 6.65, 26.6], [3.96, 6.46, 50.51], [3.95, 4.72, 50.27], [3.95, 2.93, 50.43], [5.26, 2.38, 49.0], [2.63, 2.38, 49.0], [1.1, 5.48, 48.56], [3.95, 7.58, 49.03], [5.39, 0.43, 48.92], [5.35, 4.49, 48.9], [2.51, 0.43, 48.92], [2.55, 4.5, 48.9], [1.11, 2.41, 47.64], [3.95, 2.62, 47.49], [1.11, 0.42, 47.65], [3.95, 4.53, 47.4], [1.11, 6.77, 47.39], [3.95, 6.45, 47.45], [2.55, 6.68, 46.0], [5.35, 6.68, 46.0], [3.95, 1.52, 45.99], [1.11, 3.35, 46.02], [2.56, 4.57, 46.0], [2.44, 0.43, 46.01], [5.34, 4.57, 46.0], [5.46, 0.43, 46.01], [3.95, 6.48, 44.6], [1.11, 6.79, 44.6], [3.95, 4.56, 44.53], [1.11, 0.42, 44.53], [3.95, 2.64, 44.47], [1.11, 2.33, 44.47], [5.37, 2.49, 43.05], [2.53, 2.49, 43.05], [1.11, 5.77, 43.05], [3.95, 7.5, 43.05], [5.41, 0.4, 43.05], [5.33, 4.57, 43.05], [2.49, 0.4, 43.05], [2.57, 4.57, 43.05], [1.11, 2.33, 41.63], [3.95, 2.65, 41.63], [1.11, 0.42, 41.57], [3.95, 4.56, 41.57], [1.11, 6.79, 41.5], [3.95, 6.48, 41.5], [2.53, 6.63, 40.09], [5.37, 6.63, 40.09], [3.95, 1.62, 40.09], [1.11, 3.36, 40.08], [2.56, 4.55, 40.09], [2.49, 0.43, 40.09], [5.33, 4.55, 40.09], [5.41, 0.43, 40.09], [3.95, 6.48, 38.67], [1.11, 6.79, 38.67], [3.95, 4.56, 38.6], [1.11, 0.42, 38.6], [3.95, 2.64, 38.54], [1.11, 2.33, 38.54], [5.37, 2.49, 37.12], [2.53, 2.49, 37.12], [1.11, 5.77, 37.12], [3.95, 7.5, 37.12], [5.41, 0.4, 37.12], [5.33, 4.57, 37.12], [2.49, 0.4, 37.12], [2.57, 4.57, 37.12], [1.11, 2.33, 35.7], [3.95, 2.65, 35.7], [1.11, 0.42, 35.64], [3.95, 4.56, 35.64], [1.11, 6.79, 35.57], [3.95, 6.48, 35.57], [2.53, 6.63, 34.15], [5.37, 6.63, 34.15], [3.95, 1.62, 34.16], [1.11, 3.36, 34.15], [2.56, 4.55, 34.15], [2.49, 0.43, 34.15], [5.33, 4.55, 34.16], [5.41, 0.43, 34.15], [3.95, 6.48, 32.74], [1.11, 6.79, 32.74], [3.95, 4.56, 32.67], [1.11, 0.42, 32.67], [3.95, 2.64, 32.61], [1.11, 2.33, 32.6], [5.36, 2.5, 31.19], [2.53, 2.5, 31.19], [1.11, 5.69, 31.21], [3.95, 7.55, 31.21], [5.43, 0.42, 31.22], [5.3, 4.56, 31.2], [2.48, 0.43, 31.21], [2.6, 4.56, 31.18], [1.1, 2.33, 29.78], [3.94, 2.61, 29.75], [1.12, 0.38, 29.79], [3.94, 4.57, 29.65], [1.15, 6.75, 29.68], [3.95, 6.54, 29.66], [2.61, 6.65, 28.16], [5.39, 6.58, 28.26], [3.94, 1.59, 28.24], [1.04, 3.5, 28.36], [2.54, 4.58, 28.23], [2.45, 0.44, 28.22], [5.3, 4.6, 28.32], [5.39, 0.39, 28.36], [1.18, 6.92, 26.82], [0.95, 0.58, 26.98], [1.17, 2.47, 26.77]], "relaxed_positions_A": [[1.81, 6.65, 7.13], [4.35, 2.4, 7.09], [2.78, 0.2, 8.09], [3.12, 4.22, 7.81], [0.25, 6.49, 8.27], [5.59, 2.33, 8.36], [5.48, 4.53, 8.22], [0.29, 0.46, 8.32], [4.58, 2.46, 9.85], [1.73, 2.71, 9.21], [1.28, 6.54, 9.9], [4.04, 6.8, 9.47], [5.59, 4.3, 11.16], [0.16, 0.11, 11.1], [2.81, 2.4, 10.96], [2.92, 6.5, 10.96], [2.65, 0.43, 10.93], [3.03, 4.66, 11.03], [1.46, 6.78, 12.41], [4.22, 6.78, 12.41], [4.3, 2.64, 12.49], [1.38, 2.64, 12.49], [2.84, 0.07, 13.87], [2.84, 4.21, 13.87], [5.68, 6.49, 13.87], [5.68, 2.36, 13.87], [0.0, 4.54, 13.87], [5.68, 0.53, 13.87], [4.3, 2.64, 15.25], [1.38, 2.64, 15.25], [1.46, 6.78, 15.33], [4.22, 6.78, 15.33], [5.68, 4.21, 16.71], [5.68, 0.07, 16.71], [2.84, 2.35, 16.71], [2.84, 6.51, 16.71], [2.84, 0.39, 16.71], [2.84, 4.67, 16.71], [1.46, 6.78, 18.09], [4.22, 6.78, 18.09], [4.3, 2.64, 18.17], [1.38, 2.64, 18.17], [2.84, 0.07, 19.55], [2.84, 4.21, 19.55], [5.68, 6.49, 19.55], [5.68, 2.36, 19.55], [0.0, 4.54, 19.55], [5.68, 0.53, 19.55], [4.3, 2.64, 20.93], [1.38, 2.64, 20.93], [1.46, 6.74, 21.01], [4.2, 6.77, 20.99], [0.01, 4.23, 22.24], [0.2, 0.08, 22.4], [2.84, 2.38, 22.44], [2.87, 6.46, 22.41], [2.72, 0.4, 22.4], [2.91, 4.65, 22.34], [1.44, 6.66, 23.75], [4.25, 6.83, 23.76], [4.31, 2.42, 23.84], [1.33, 2.59, 23.84], [3.24, 0.17, 25.11], [3.08, 4.31, 25.94], [0.02, 6.4, 25.22], [5.67, 2.53, 25.13], [5.53, 4.42, 25.22], [0.02, 0.47, 25.26], [4.15, 2.36, 26.55], [4.09, 6.64, 26.6], [3.96, 6.46, 50.53], [3.95, 4.72, 50.3], [3.95, 2.93, 50.45], [5.26, 2.38, 49.02], [2.64, 2.39, 49.02], [1.11, 5.48, 48.59], [3.95, 7.58, 49.06], [5.39, 0.43, 48.95], [5.35, 4.49, 48.93], [2.51, 0.44, 48.95], [2.55, 4.5, 48.93], [1.11, 2.41, 47.67], [3.95, 2.62, 47.52], [1.11, 0.43, 47.67], [3.95, 4.53, 47.43], [1.11, 6.78, 47.41], [3.95, 6.46, 47.48], [2.55, 6.68, 46.03], [5.35, 6.68, 46.03], [3.95, 1.53, 46.01], [1.11, 3.36, 46.05], [2.56, 4.57, 46.03], [2.45, 0.43, 46.03], [5.34, 4.57, 46.03], [5.46, 0.43, 46.04], [3.95, 6.48, 44.63], [1.11, 6.79, 44.63], [3.95, 4.56, 44.56], [1.11, 0.42, 44.56], [3.95, 2.65, 44.49], [1.11, 2.34, 44.49], [5.37, 2.49, 43.08], [2.53, 2.49, 43.08], [1.11, 5.77, 43.08], [3.95, 7.5, 43.08], [5.41, 0.41, 43.08], [5.34, 4.58, 43.08], [2.49, 0.41, 43.08], [2.57, 4.58, 43.08], [1.11, 2.34, 41.66], [3.95, 2.65, 41.66], [1.11, 0.42, 41.6], [3.95, 4.56, 41.6], [1.11, 6.79, 41.53], [3.95, 6.48, 41.53], [2.53, 6.64, 40.11], [5.37, 6.64, 40.11], [3.95, 1.63, 40.11], [1.11, 3.36, 40.11], [2.57, 4.55, 40.11], [2.5, 0.43, 40.11], [5.34, 4.55, 40.11], [5.41, 0.43, 40.11], [3.95, 6.48, 38.69], [1.11, 6.79, 38.7], [3.95, 4.56, 38.63], [1.11, 0.42, 38.63], [3.95, 2.65, 38.56], [1.11, 2.34, 38.56], [5.37, 2.49, 37.15], [2.53, 2.49, 37.15], [1.11, 5.77, 37.15], [3.95, 7.5, 37.15], [5.41, 0.41, 37.15], [5.34, 4.58, 37.15], [2.49, 0.41, 37.15], [2.57, 4.58, 37.15], [1.11, 2.34, 35.73], [3.95, 2.65, 35.73], [1.11, 0.42, 35.66], [3.95, 4.56, 35.66], [1.11, 6.79, 35.6], [3.95, 6.48, 35.6], [2.53, 6.64, 34.18], [5.37, 6.64, 34.18], [3.95, 1.63, 34.18], [1.11, 3.36, 34.18], [2.57, 4.55, 34.18], [2.5, 0.43, 34.18], [5.34, 4.55, 34.18], [5.41, 0.43, 34.18], [3.95, 6.48, 32.76], [1.11, 6.79, 32.76], [3.95, 4.56, 32.7], [1.11, 0.42, 32.7], [3.95, 2.65, 32.63], [1.11, 2.34, 32.63], [5.37, 2.5, 31.2], [2.53, 2.51, 31.2], [1.11, 5.66, 31.23], [3.96, 7.58, 31.24], [5.43, 0.44, 31.22], [5.31, 4.55, 31.21], [2.5, 0.45, 31.22], [2.59, 4.54, 31.2], [1.11, 2.38, 29.79], [3.94, 2.6, 29.77], [1.14, 0.39, 29.81], [3.96, 4.58, 29.63], [1.15, 6.72, 29.68], [3.96, 6.57, 29.67], [2.61, 6.65, 28.2], [5.38, 6.62, 28.25], [3.94, 1.58, 28.23], [1.05, 3.52, 28.33], [2.57, 4.61, 28.22], [2.47, 0.42, 28.23], [5.33, 4.64, 28.31], [5.38, 0.4, 28.34], [1.21, 6.84, 26.81], [0.97, 0.56, 26.97], [1.18, 2.45, 26.74]], "largest_force_eV_per_A": 0.055}, "notes_on_the_results": {"warnings": ["Pb₂ZrTiO₆'s bare levels, and so the dipole, are those of its partly filled plane, and may be far from a real surface's. So may the line-up, where the crystals hardly bond.", "NiFe₂O₄'s bare levels, and so the dipole, are those of its partly filled plane, and may be far from a real surface's. So may the line-up, where the crystals hardly bond.", "The joined cell has rearranged, moving an atom of O in Pb₂ZrTiO₆ by 2.9 Å, and another search could end elsewhere.", "Alone, the slab of Pb₂ZrTiO₆ has rearranged, moving an atom of O by 2.9 Å. Its bare levels are that slab's, and the work is measured against it.", "The method joins the film to the table's slab again only where under 0.5 J/m² of work is left, so this joined cell is the search's own, and may not be the lowest. A lower one would have a higher work, and could have another line-up and dipole.", "The comparison with measurements had each search's own bare slabs and joined cell, so it doesn't test a work that is found this way.", "The comparison with measurements had no search of the whole zone, and took every spin–orbit shift from r²SCAN, so it doesn't test how the edges of Pb₂ZrTiO₆ are found here."]}, "run_times": ["structure search with the learned potential PET-MAD and D3 (182 atoms): 513 s on 16 vCPUs (AMD EPYC).", "r²SCAN+rVV10 potentials and edges of a bulk crystal in our DFT code, 2 runs (10 to 14 atoms): 7 to 14 s each on 16 vCPUs (AMD EPYC).", "HSE06 band edges of a bulk crystal in our DFT code, 2 runs (10 to 14 atoms): 34 to 39 s each on 16 vCPUs (AMD EPYC, Intel Xeon).", "r²SCAN+rVV10 relaxation of a slab in our DFT code, 3 runs (70 to 182 atoms): 69 to 1,469 s each on 16 vCPUs (AMD EPYC, Intel Xeon).", "r²SCAN+rVV10 single point of a slab in our DFT code (182 atoms): 680 s on 60 vCPUs (AMD EPYC).", "r²SCAN+rVV10 single point of a slab in our DFT code, 2 runs (70 to 112 atoms): 60 to 247 s each on 16 vCPUs (AMD EPYC).", "r²SCAN+rVV10 single point of the table's slab in our DFT code (70 atoms): 52 s on 16 vCPUs (AMD EPYC).", "HSE06 band edges of Pb₂ZrTiO₆, at listed points and over the zone, in our DFT code (10 atoms): 21 s on 16 vCPUs (AMD EPYC).", "HSE06 band edges of Pb₂ZrTiO₆ over the zone, without and with spin–orbit coupling, each started from r²SCAN, in our DFT code (10 atoms): 351 s on 16 vCPUs (Intel Xeon).", "HSE06 band edges of NiFe₂O₄, at listed points and over the zone, in our DFT code (14 atoms): 43 s on 16 vCPUs (Intel Xeon)."]}